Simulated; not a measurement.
{"step": "Ni(tmeda)* → Ni(CH3N(CH2)CH2CH2N(CH3)CH3)* + H*", "abbreviations": {"tmeda": "tetramethylethylenediamine, C6H16N2"}, "face": "NiAl(110)", "method": "r²SCAN+rVV10 single points in two plane-wave PAW programs, our DFT code and VASP 6.6.1 (at 600 eV, mostly on its GW or hard potentials, with real-space projectors and from a rough start in RPBE), on a saddle and the minima on its two sides, as rev-vdW-DF2 made them from a learned potential's path. They share the slab of 64 atoms, the k-mesh and the smearing. Both values are without spin, so that they can be compared. rev-vdW-DF2 found no moment at the saddle, though r²SCAN may have a lower, magnetic state. The minima needn't be the lowest states of the reactants and products, and a star marks what is adsorbed. This tests the programs, and says nothing of the functional's own error.", "bonded": {"before": "Ni to 2 Al and 2 Ni", "top": "Ni to 2 Al and 2 Ni; H to 1 Ni", "after": "Ni to 2 Al and 2 Ni; H to 1 Ni"}, "top_above_the_minimum_before_it_eV": {"our DFT code": 0.904, "VASP": 0.896, "difference": "0.008 eV, 0.9% of their mean size"}, "top_above_the_minimum_after_it_eV": {"our DFT code": 0.186, "VASP": 0.178, "difference": "0.008 eV, 4.4% of their mean size"}, "run_times": ["r²SCAN+rVV10 single point on a slab in our DFT code, with a search for lower electronic states, 3 runs (89 atoms): 92 to 198 s each on 16 vCPUs (AMD EPYC, Intel Xeon)."]}